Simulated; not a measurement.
{"formula": "Mg4IrSn", "space_group": "P-1", "property": "orbital make-up of the electronic states", "method": {"name": "r²SCAN, with Löwdin's projections of the states", "program": "our DFT code", "known_error": "In our tests on 61 crystals, our DFT code and VASP agreed within 0.05 eV on a centre and 1 point on a share nine times in ten, but another choice of orbitals often changes a share by 10 to 60% of itself, and typically moves a centre by 0.1 eV, or by 0.3 for an early metal's d and 0.7 for a metal's p."}, "notes": ["Our DFT code projects the states on free atoms' orbitals, made orthogonal by Löwdin's method, and our own script averages over energy, so counts and shares are approximate.", "A shell's centre is the mean energy of the middle 80% of its filled states, over all its element's atoms, and its marks are the means around their 10% and 90% points. Its count includes its share of the bonds, so a formally empty shell has one too.", "Energies are from the Fermi level, and states are counted down to −12 eV, or −17 for Sn 5s and Sn 5p. A shell may have gaps between its marks, so its centre is a mean and needn't be a level. Weight in a distant band can pull a mark far out, and the centre too.", "Densities of states are of both spins, and are converged to about 5%, except beside narrow peaks and in dips. Those at the Fermi level are averaged over about 0.1 eV, so beside a steep edge they take in its tail.", "These states are calculated without spin–orbit coupling, which would split Ir 5d and Sn 5p."], "caution": "Some of these results are doubtful; see the notes after them.", "structure": {"cell": {"a": 5.48, "b": 7.343, "c": 7.682, "alpha": 115.79, "beta": 102.98, "gamma": 96.32}, "sites": [["Mg", "2i", 0.0259, 0.2771, 0.4663], ["Mg", "2i", 0.1365, 0.2045, 0.8364], ["Mg", "2i", 0.3729, 0.63, 0.2691], ["Mg", "2i", 0.4321, 0.0808, 0.2245], ["Ir", "2i", 0.2734, 0.0037, 0.4972], ["Sn", "2i", 0.2211, 0.6551, 0.8762]], "relaxed_in": "r²SCAN", "starting_structure": "a guess, made by putting other elements into a known structure and scaling its cell"}, "values": {"filled_shells": {"Ir 5d": {"electrons_per_atom": 8.6, "centre_eV": -2.62, "lower_mark_eV": -4.2, "upper_mark_eV": -0.8}, "Sn 5s": {"electrons_per_atom": 1.8, "centre_eV": -7.44, "lower_mark_eV": -8.6, "upper_mark_eV": -3.2}, "Sn 5p": {"electrons_per_atom": 4.2, "centre_eV": -2.41, "lower_mark_eV": -4.6, "upper_mark_eV": -0.7}}, "states_at_the_fermi_level_per_eV_per_atom": 0.34, "mean_states_per_eV_per_atom_in_ranges_from_the_fermi_level": {"−1.5 to 0 eV": 0.51, "−0.3 to 0 eV": 0.44, "0 to 0.3 eV": 0.31, "0 to 1.5 eV": 0.35}, "shares_at_the_fermi_level_percent": {"Ir 5d": 34, "Sn 5p": 20, "Sn 5s": 2, "the rest": 44}, "states_at_the_fermi_level_per_eV_per_atom_of_its_element": {"Ir 5d": 0.69, "Sn 5s": 0.033, "Sn 5p": 0.4}}, "ground_state": {"method": "r²SCAN", "program": "our DFT code", "energy_above_hull_meV_per_atom": 92, "magnetic_order": "none"}, "notes_on_the_results": {"notes": ["Within 1.5 eV of the Fermi level the density of states, per eV and atom and averaged over about 0.1 eV, is highest (0.64) at −1.20 eV. Within 1.5 eV of the Fermi level it is lowest (0.30) at +1.20 eV.", "The rest of the states lies in shells that aren't named, such as most elements' outer s, or in no orbital, as between the atoms. At the Fermi level it is so large that the named shells are a poor description. Most metals' empty p shells aren't projected on, so their neighbours' counts and shares take in part of that weight.", "The remaining notes are on the crystal's structure and ground state.", "The crystal's relaxation began in space group C2/c with 12 atoms in the primitive cell, and didn't keep that symmetry."]}, "run_times": {"this_property": ["Our DFT code, r²SCAN single point with density of states (24 atoms, 105 k-points, 540-point k-mesh for the density of states): 2.7 min on 16 vCPUs (AMD EPYC)."]}}